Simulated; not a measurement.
{"series": "Ordered monolayers: R–PO(OH)₂ → RPO₃* + H₂; bare W(110); 4.04 molecules per nm²", "what_changes": "the tail", "about": "These values are gathered from the members' own records, and the series may have further members that aren't given here. A pair of members is compared in the methods that have both. The methods disagree on it if two put it in opposite orders, each by more than any stated margin, and it's otherwise too close to tell if one is within that margin. Signs are counted likewise. A percentage is null where the mean size is within the margin. Agreement between methods doesn't show that they're right.", "quantities": [{"quantity": "the energy of the equation, per molecule, in eV", "methods_and_checks": ["Plane-wave PAW DFT in VASP 6.6.1, at 0 K with no vibrations. rev-vdW-DF2 relaxed the structures, and r²SCAN+rVV10, optB88-vdW and BEEF-vdW are single points on those. These calculations missed our marks against measured monolayers, as their changes of work function are off by 69 to 87%, mostly too negative, and their energies are unchecked. A second, harder search of 55 random layers found a packing over 0.1 eV lower for 3 of them, by up to 0.3 eV (16%). It moved their changes of work function, which depend strongly on the packing, by about 0.14 eV (12%) on average, and by up to 1.6 eV."], "members": [{"member": "R = butyl", "rev-vdW-DF2": -3.63, "r²SCAN+rVV10": -3.82, "optB88-vdW": -3.86, "BEEF-vdW": -3.21}, {"member": "R = phenyl", "rev-vdW-DF2": -3.76, "r²SCAN+rVV10": -3.96, "optB88-vdW": -4.0, "BEEF-vdW": -3.34}, {"member": "R = octyl", "rev-vdW-DF2": -3.93, "r²SCAN+rVV10": -4.11, "optB88-vdW": -4.3, "BEEF-vdW": -3.48}, {"member": "R = dodecyl", "rev-vdW-DF2": -4.31, "r²SCAN+rVV10": -4.5, "optB88-vdW": -4.83, "BEEF-vdW": -3.79}, {"member": "R = octadecyl", "rev-vdW-DF2": -4.81, "r²SCAN+rVV10": -5.01, "optB88-vdW": -5.55, "BEEF-vdW": -4.09}], "agreement": {"margin": 0.1, "all methods": {"on_each_member's_sign": {"agree": 5, "disagree": 0}, "on_each_pair's_order": {"agree": 10, "disagree": 0}}, "r²SCAN+rVV10 against rev-vdW-DF2": {"on_each_member's_sign": {"agree": 5, "disagree": 0}, "on_each_pair's_order": {"agree": 10, "disagree": 0}, "mean_difference": -0.192, "mean_absolute_difference_as_percent_of_the_mean_size": 4.7, "mean_absolute_difference_in_changes_between_members_as_percent_of_their_mean_size": 1.7}, "optB88-vdW against rev-vdW-DF2": {"on_each_member's_sign": {"agree": 5, "disagree": 0}, "on_each_pair's_order": {"agree": 10, "disagree": 0}, "mean_difference": -0.42, "mean_absolute_difference_as_percent_of_the_mean_size": 10.3, "mean_absolute_difference_in_changes_between_members_as_percent_of_their_mean_size": 44.7}, "BEEF-vdW against rev-vdW-DF2": {"on_each_member's_sign": {"agree": 5, "disagree": 0}, "on_each_pair's_order": {"agree": 10, "disagree": 0}, "mean_difference": 0.506, "mean_absolute_difference_as_percent_of_the_mean_size": 12.4, "mean_absolute_difference_in_changes_between_members_as_percent_of_their_mean_size": 24.1}}}, {"quantity": "the change of work function, in eV", "methods_and_checks": ["Plane-wave PAW DFT in VASP 6.6.1, at 0 K with no vibrations. rev-vdW-DF2 relaxed the structures, and r²SCAN+rVV10, optB88-vdW and BEEF-vdW are single points on those. These calculations missed our marks against measured monolayers, as their changes of work function are off by 69 to 87%, mostly too negative, and their energies are unchecked. A second, harder search of 55 random layers found a packing over 0.1 eV lower for 3 of them, by up to 0.3 eV (16%). It moved their changes of work function, which depend strongly on the packing, by about 0.14 eV (12%) on average, and by up to 1.6 eV."], "members": [{"member": "R = butyl", "rev-vdW-DF2": -1.73, "r²SCAN+rVV10": -1.79, "optB88-vdW": -1.67, "BEEF-vdW": -1.59}, {"member": "R = phenyl", "rev-vdW-DF2": -1.82, "r²SCAN+rVV10": -1.89, "optB88-vdW": -1.76, "BEEF-vdW": -1.69}, {"member": "R = octyl", "rev-vdW-DF2": -1.68, "r²SCAN+rVV10": -1.73, "optB88-vdW": -1.61, "BEEF-vdW": -1.53}, {"member": "R = dodecyl", "rev-vdW-DF2": -1.71, "r²SCAN+rVV10": -1.77, "optB88-vdW": -1.65, "BEEF-vdW": -1.57}, {"member": "R = octadecyl", "rev-vdW-DF2": -1.73, "r²SCAN+rVV10": -1.79, "optB88-vdW": -1.66, "BEEF-vdW": -1.58}], "agreement": {"margin": 0.3, "all methods": {"on_each_member's_sign": {"agree": 5, "disagree": 0}, "on_each_pair's_order": {"agree": 0, "disagree": 0, "too_close_to_tell": 10}}, "r²SCAN+rVV10 against rev-vdW-DF2": {"on_each_member's_sign": {"agree": 5, "disagree": 0}, "on_each_pair's_order": {"agree": 0, "disagree": 0, "too_close_to_tell": 10}, "mean_difference": -0.06, "mean_absolute_difference_as_percent_of_the_mean_size": 3.5, "mean_absolute_difference_in_changes_between_members_as_percent_of_their_mean_size": null}, "optB88-vdW against rev-vdW-DF2": {"on_each_member's_sign": {"agree": 5, "disagree": 0}, "on_each_pair's_order": {"agree": 0, "disagree": 0, "too_close_to_tell": 10}, "mean_difference": 0.064, "mean_absolute_difference_as_percent_of_the_mean_size": 3.7, "mean_absolute_difference_in_changes_between_members_as_percent_of_their_mean_size": null}, "BEEF-vdW against rev-vdW-DF2": {"on_each_member's_sign": {"agree": 5, "disagree": 0}, "on_each_pair's_order": {"agree": 0, "disagree": 0, "too_close_to_tell": 10}, "mean_difference": 0.142, "mean_absolute_difference_as_percent_of_the_mean_size": 8.2, "mean_absolute_difference_in_changes_between_members_as_percent_of_their_mean_size": null}}}]}